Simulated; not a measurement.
{"formula": "MnRhP2", "space_group": "Pmc2_1", "property": "Bader charges", "method": {"name": "r²SCAN, with Bader's analysis of the density", "program": "our DFT code", "known_error": "In our tests on over 100 crystals, our DFT code's and VASP's mean charges of an element differed by 0.01 e in the median, and by about 0.3 e at most, in perchlorates, where our DFT code's match a calculation with all the electrons."}, "notes": ["Sites are numbered by element in the order of the structure's list, and are given only where an element's atoms differ by 0.05 e or more.", "A Bader charge is not an oxidation state: in a salt it's usually smaller, and in an alloy it also counts how the atoms share the space.", "Our own script averages the atoms' charges, and gives any maximum of the density on a bond between two like atoms of a non-metal or metalloid to those atoms.", "Electrons between the atoms, as in an electride, count as an atom's unless the density has a maximum there.", "The remaining notes are on the crystal's structure and ground state.", "r²SCAN can give a metal moments that are too large, or that the real one lacks, and can choose the wrong order."], "values": {"mean_charges_e": {"Mn": 0.8, "Rh": -0.02, "P": -0.39}, "charges_of_unlike_sites_e": {"P1": -0.29, "P2": -0.49}, "mean_basin_volumes_Å3": {"Mn": 9.6, "Rh": 14.2, "P": 14.9}}, "structure": {"cell": {"a": 3.372, "b": 5.919, "c": 5.367}, "sites": [["Mn", "2a", 0, 0.0405, 0], ["Rh", "2b", 0.5, 0.4409, 0.0017], ["P", "2a", 0, 0.3235, 0.3095], ["P", "2b", 0.5, 0.1646, 0.6992]], "relaxed_in": "r²SCAN", "starting_structure": "a guess, made by putting other elements into another crystal's structure, and relaxing or resizing it with learned potentials"}, "ground_state": {"method": "r²SCAN", "program": "our DFT code", "energy_above_hull_meV_per_atom": 72, "magnetic_order": "antiferromagnetic"}, "run_times": {"this_property": ["Our DFT code, r²SCAN single point with Bader charges (16 atoms, 480 k-points, spin-polarised): 64 s on 16 vCPUs (AMD EPYC)."]}}